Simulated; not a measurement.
{"series": "Paramagnetic pairs with O on a site of As in zinc-blende GaAs, at the charge 0", "what_changes": "its partner (a small v is a vacancy)", "about": "These values are gathered from the members' own records, and the series may have further members that aren't given here. A pair of members is compared in the methods that have both. The methods disagree on it if two put it in opposite orders, each by more than any stated margin, and it's otherwise too close to tell if one is within that margin. Signs are counted likewise. A percentage is null where the mean size is within the margin. Agreement between methods doesn't show that they're right.", "quantities": [{"quantity": "the principal hyperfine coupling of ⁷⁵As, for the shell and along the axis where it's largest in HSE06, in MHz", "methods_and_checks": ["These are calculated by DFT in VASP, in HSE06, a dielectric-dependent PBE0, r²SCAN and PBEsol, all at HSE06's static structure, with no spin–orbit coupling. Even in the hybrids, a small isotropic part can be off by tens of per cent or more for that reason, as each record's tests on radicals show. Each cell has one k-point. For the same spin density a coupling goes as 1/S. Against measured couplings, HSE06's median error in size was 7% for nuclei other than transition-metal guests' own, which passed our check, and 39% for those, which missed it: d³ and d⁵ ions were too small, and the d⁷ and d⁸ ions of Co, Ni and Cu too large."], "members": [{"member": "As_Ga, S = 1/2", "note": "never the lowest charge; its spin is spread widely", "HSE06": 727.0}, {"member": "B_Ga, S = 1/2", "note": "never the lowest charge", "HSE06": 84.7, "DD-PBE0": 89.5, "r²SCAN": 87.9, "PBEsol": 93.6}, {"member": "Ga_As, S = 1/2", "HSE06": 126.0, "DD-PBE0": 112.0, "r²SCAN": 131.0}, {"member": "N_As, S = 1/2", "note": "never the lowest charge", "HSE06": 206.0, "DD-PBE0": 185.0, "r²SCAN": 203.0, "PBEsol": 167.0}, {"member": "v_Ga, S = 1", "HSE06": 380.0, "DD-PBE0": 309.0, "r²SCAN": 341.0, "PBEsol": 215.0}]}, {"quantity": "the principal hyperfine coupling of ⁶⁹Ga, for the shell and along the axis where it's largest in HSE06, in MHz", "methods_and_checks": ["These are calculated by DFT in VASP, in HSE06, a dielectric-dependent PBE0, r²SCAN and PBEsol, all at HSE06's static structure, with no spin–orbit coupling. Even in the hybrids, a small isotropic part can be off by tens of per cent or more for that reason, as each record's tests on radicals show. Each cell has one k-point. For the same spin density a coupling goes as 1/S. Against measured couplings, HSE06's median error in size was 7% for nuclei other than transition-metal guests' own, which passed our check, and 39% for those, which missed it: d³ and d⁵ ions were too small, and the d⁷ and d⁸ ions of Co, Ni and Cu too large."], "members": [{"member": "As_Ga, S = 1/2", "note": "never the lowest charge; its spin is spread widely. In PBEsol this coupling differs between the one k-point and a mesh by 13% of the larger.", "HSE06": 443.0}, {"member": "B_Ga, S = 1/2", "note": "never the lowest charge", "HSE06": 317.0, "DD-PBE0": 309.0, "r²SCAN": 317.0, "PBEsol": 283.0}, {"member": "Ga_As, S = 1/2", "HSE06": 588.0, "DD-PBE0": 512.0, "r²SCAN": 524.0, "PBEsol": 462.0}, {"member": "N_As, S = 1/2", "note": "never the lowest charge", "HSE06": 2518.0, "DD-PBE0": 2225.0, "r²SCAN": 2401.0, "PBEsol": 1948.0}, {"member": "v_Ga, S = 1", "HSE06": -25.1, "DD-PBE0": -18.7, "r²SCAN": -19.9, "PBEsol": -11.7}]}]}